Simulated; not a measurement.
{"series": "Adsorption of compounds of Mo on hydroxylated α-Al₂O₃(0001), with 15.3 bridging OH per nm²", "what_changes": "the ligands", "about": "These values are gathered from the members' own records, and the series may have further members that aren't given here. A pair of members is compared in the methods that have both. The methods disagree on it if two put it in opposite orders, each by more than any stated margin, and it's otherwise too close to tell if one is within that margin. Signs are counted likewise. A percentage is null where the mean size is within the margin. Agreement between methods doesn't show that they're right.", "quantities": [{"quantity": "adsorption energy, in eV", "methods_and_checks": ["Plane-wave PAW DFT, with one adsorbate in a periodic slab's cell. A learned potential proposed the poses, r²SCAN+rVV10 relaxed the best, and the other functionals took its lowest structure, which they relaxed again on metals and left as it was elsewhere, so another form may be lower in them. Each value is for the lowest structure found in which the adsorbate stays whole, counted from the clean slab and the free adsorbate, and is negative for binding. A member that reacted in every start, or in effect in its lowest structure, is missing. Reactions weren't searched for and no barrier was calculated, so a member with no remark on a lower product may be only metastable too. Members can also differ in their cell, as each one's coverage shows, and unlike surfaces in their slab's thickness and in how fully they're ended."], "members": [{"member": "MoOCl4", "note": "0.7 per nm²; Mo bonded to the surface's O at 1.81 Å, hydrogen-bonded, with 1 Al–O and 1 O–H bonds of the slab opened; its class is unchecked against measurements", "r²SCAN+rVV10": -1.14, "rev-vdW-DF2": -1.07, "RPBE-D3": -1.06, "HSE06-D3": -1.36, "ωB97M-V": -1.05}, {"member": "MoCl5", "note": "0.7 per nm²; Mo bonded to the surface's O at 1.78 Å, hydrogen-bonded, with 1 Al–O and 1 O–H bonds of the slab opened; its class is unchecked against measurements", "r²SCAN+rVV10": -1.96, "rev-vdW-DF2": -1.84, "RPBE-D3": -1.89, "HSE06-D3": -2.26, "ωB97M-V": -2.0}, {"member": "MoF6", "note": "0.7 per nm²; Mo bonded to the surface's O at 1.81 Å, hydrogen-bonded, with 1 Al–O and 1 O–H bonds of the slab opened; its class is unchecked against measurements", "r²SCAN+rVV10": -1.47, "rev-vdW-DF2": -1.24, "RPBE-D3": -0.94, "HSE06-D3": -1.39, "ωB97M-V": -1.36}, {"member": "Mo(C6H6)2", "note": "0.7 per nm²; no bond to the surface; its class is unchecked against measurements", "r²SCAN+rVV10": -0.85, "rev-vdW-DF2": -0.71, "RPBE-D3": -0.87, "HSE06-D3": -0.96, "ωB97M-V": -0.94}, {"member": "Mo(NMe2)4", "note": "0.7 per nm²; hydrogen-bonded; its class is unchecked against measurements", "r²SCAN+rVV10": -0.82, "rev-vdW-DF2": -0.67, "RPBE-D3": -0.86, "HSE06-D3": -0.93, "ωB97M-V": -0.88}, {"member": "Mo(NtBu)2(NMe2)2", "note": "0.7 per nm²; no bond to the surface; its class is unchecked against measurements", "r²SCAN+rVV10": -1.08, "rev-vdW-DF2": -0.89, "RPBE-D3": -1.15, "HSE06-D3": -1.21, "ωB97M-V": -1.17}], "agreement": {"margin": 0.05, "all methods": {"on_each_member's_sign": {"agree": 6, "disagree": 0}, "on_each_pair's_order": {"agree": 11, "disagree": 3, "too_close_to_tell": 1}}, "rev-vdW-DF2 against r²SCAN+rVV10": {"on_each_member's_sign": {"agree": 6, "disagree": 0}, "on_each_pair's_order": {"agree": 14, "disagree": 0, "too_close_to_tell": 1}, "mean_difference": 0.15, "mean_absolute_difference_as_percent_of_the_mean_size": 12.3, "mean_absolute_difference_in_changes_between_members_as_percent_of_their_mean_size": 13.4}, "RPBE-D3 against r²SCAN+rVV10": {"on_each_member's_sign": {"agree": 6, "disagree": 0}, "on_each_pair's_order": {"agree": 11, "disagree": 3, "too_close_to_tell": 1}, "mean_difference": 0.0917, "mean_absolute_difference_as_percent_of_the_mean_size": 11.1, "mean_absolute_difference_in_changes_between_members_as_percent_of_their_mean_size": 45.3}, "HSE06-D3 against r²SCAN+rVV10": {"on_each_member's_sign": {"agree": 6, "disagree": 0}, "on_each_pair's_order": {"agree": 13, "disagree": 0, "too_close_to_tell": 2}, "mean_difference": -0.132, "mean_absolute_difference_as_percent_of_the_mean_size": 13.0, "mean_absolute_difference_in_changes_between_members_as_percent_of_their_mean_size": 29.5}, "ωB97M-V against r²SCAN+rVV10": {"on_each_member's_sign": {"agree": 6, "disagree": 0}, "on_each_pair's_order": {"agree": 13, "disagree": 1, "too_close_to_tell": 1}, "mean_difference": -0.0133, "mean_absolute_difference_as_percent_of_the_mean_size": 6.6, "mean_absolute_difference_in_changes_between_members_as_percent_of_their_mean_size": 20.5}}}]}